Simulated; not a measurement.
{"title": "Electromigration barriers: the Al antisite with a vacancy in Al2Ti", "crystal": {"formula": "Al2Ti", "structure": "space group Cmmm", "space group": "Cmmm (65)", "r²SCAN conventional cell's edges in Å, and its angles": [3.914, 12.075, 3.991, 90.0, 90.0, 90.0]}, "method": "Plane-wave PAW DFT in our DFT code, in a periodic cell of 144 sites, at the perfect crystal's lattice at 0 K, with no spin–orbit coupling or zero-point energy. The learned potential PET-MAD proposed the starting structures, and gives none of the values. Structures and vibrations are r²SCAN's, without spin, with 0.25 eV of Gaussian smearing and k-points about 0.22 Å⁻¹ apart. Energies are single points on an interpolated mesh that is three times as fine, extrapolated from 0.15 eV of smearing to none, each with a search for lower electronic and magnetic states at 0.40 Å⁻¹. PBEsol and RPBE take those structures, scaled to their own volumes of the crystal. The smooth cutoff's middle is 360 eV in r²SCAN and 360 eV in the others. Each energy is corrected to zero pressure, by r²SCAN's stress and bulk modulus. In our usual cell, of 96 sites, the defect came too near its own image, so the whole search was repeated in this wider one. The runs below include every cell's, and our tests of size began from the usual cells. The chemical potentials, and the isolated defects of its binding energy, come from a bulk cell of 96 sites. The vibrations of form 2, form 4, form 3, form 5, form 6, the saddle of hop 27, the saddle of hop 30, the saddle of hop 32, the saddle of hop 35, the saddle of hop 36, the saddle of hop 37, the saddle of hop 38 and the saddle of hop 39 were run separately, in 200 minutes on an H100, and aren't among its listed runs.", "lab_check": "This method missed its lab check. The main method differed from the measured values of 12 energies of vacancies' formation and migration by 12% on average; 5 elements' activation energies of self-diffusion by 3% on average; 5 elements' diffusion coefficients at high temperatures by a factor of 6.9 on average (all too low); 7 tracers' activation energies in compounds by 27% on average (5 too high); and 4 tracers' diffusion coefficients in compounds by a factor of 110 on average (all too low). Those are in Al, Co, Cu, Mo, MoSi2, Ni2Si, Ni3Al, NiAl, TiAl and W, and we found no firm value for Ru, Rh or Ir. Only the compounds' tracers were outside our limits. Compounds were taken as exactly stoichiometric, though a slight excess of one element can move their energies by more than these misses.", "our_tests": "In r²SCAN, in five or six crystals of high symmetry, cells of over twice the size moved 24 single defects' formation energies by 2% on average (0.13 eV at most), and 10 vacancies' barriers by 2% (0.08 eV). One of those cells' 9 searches for an interstitial missed its lowest form, by 0.2 eV. Denser k-points moved such energies by under 1% on average, and prefactors by up to threefold. A second search, on another potential, repeated 20 of 20 defects' barriers, and VASP's single points differed on 13 by under 1% on average (0.04 eV at most). A search can still miss a lower form or route. ", "about": "As this defect travels it carries 1 Al atom with it and 2 Ti atoms the other way. A migration barrier is the highest saddle of the lowest route found on which the defect advances without end, over the lowest form that has the same atoms, which needn't lie on that route. How much it carries depends on its number too, so the activation energy adds its formation energy, with atoms taken from or given to the bulk. That is an effective energy at 300 °C, with the chemical potentials that the bulk's single defects set at the exact composition. Rates are from classical harmonic transition-state theory, with the forms in equilibrium with each other, and are poor for barriers under about 0.15 eV. All methods use r²SCAN's vibrations of all the free atoms, in which any mode under 1.0 THz counts as that, but for a saddle's unstable one. Diffusion is that of a walk on the listed hops. A hop with no prefactor of its own takes that of r²SCAN's limiting one, and a form with no vibrations of its own takes the entropy of r²SCAN's lowest. The walk's count of parallel paths can be threefold off. The temperatures stand for a working chip, an accelerated test and the hottest step in making its wiring, at zero pressure. The current's force isn't calculated here. Lengths are in Å, volumes in Å³, charges in e and moments in μB. Bader charges are rough, and are left out where the program found their basins unstable.", "search": {"about": "The potential tried hops of near atoms of either element into an empty site, and of two in a chain where one alone fell back. The defect had to stay within about 5 Å across, with at most three further misplaced atoms or empty sites. It sought no saddle over 7 eV. r²SCAN screened the likely hops by single points, and refined the lowest routes by climbing-image elastic bands.", "on the potential": {"forms": 518, "elastic bands": 1834}, "in r²SCAN": {"single points": 85, "relaxations": 39, "elastic bands": 39}}, "effective formation energy of its lowest form, eV": {"r²SCAN": 2.45, "PBEsol": 2.4, "RPBE": 2.18, "spread": "0.26 eV, or 11% of their mean size"}, "binding energy of form 1 against its parts far apart (Ti vacancy and Al on Ti's site), in eV, positive if bound": {"r²SCAN": 0.14, "PBEsol": 0.15, "RPBE": 0.15}, "supercell": [[-7.8275, 0.0, 11.9742], [-7.8275, 0.0, -11.9742], [7.8275, -12.0748, 0.0]], "perfect crystal, in r²SCAN": {"Al": {"mean Bader charge": -0.43, "mean Bader volume": 17.3}, "Ti": {"mean Bader charge": 0.85, "mean Bader volume": 12.5}}, "forms, with energies over each method's lowest": [{"form": 1, "energy, eV": {"r²SCAN": 0.0, "PBEsol": 0.0, "RPBE": 0.0}, "in r²SCAN": {"parts": [{"part": "Ti vacancy", "neighbours": {"Al": "2 at 2.62, 1 at 2.68, 2 at 2.71, 2 at 2.78, 2 at 2.83, 2 at 2.91", "Ti": "1 at 2.98"}, "neighbours in the perfect cell": {"Al": "2 at 2.72, 2 at 2.75, 4 at 2.80, 2 at 2.87", "Ti": "2 at 2.99"}, "neighbours' mean Bader charges": {"Al": -0.31, "Ti": 0.85}}, {"part": "Al on Ti's site", "neighbours": {"Al": "2 at 2.72, 2 at 2.77, 1 at 2.82, 2 at 2.88, 2 at 2.95, 1 at 2.96", "Ti": "1 at 2.77"}, "Bader charge": 0.03, "Bader volume": 17.2}], "the parts' distances from each other, from an antisite's lattice site": [2.99], "structure": {"elements, in order": "Al97Ti46", "positions": [[-9.8407, -0.0805, -3.9913], [-11.7475, -0.0381, -2.0144], [-9.7921, -2.0419, -1.9385], [-1.9692, -10.0092, -2.0016], [-9.7893, 0.0042, -0.0011], [-11.7418, 0.0065, 1.9972], [-9.7801, -2.0828, 1.9978], [-1.9522, -9.9905, 1.9978], [-9.7833, 0.0047, 3.9921], [-3.9158, 0.0014, -5.987], [-9.7864, -2.0815, 5.9805], [-1.9534, -9.9842, 5.9879], [-7.8275, -6.0337, 0.0013], [-9.7859, -6.0467, 1.9982], [-7.8223, -8.1243, 2.0006], [-7.8211, -3.9555, 1.9997], [-5.8703, 0.0023, -7.9741], [-7.833, -0.0119, -5.9742], [-5.8696, -2.0925, -5.9856], [1.9604, -9.9948, -5.9824], [-5.8717, -0.0078, -3.9912], [-7.8328, -0.0122, -2.0082], [-5.8694, -2.0928, -1.997], [1.9606, -9.9949, -2.0002], [-5.8699, 0.0021, -0.0085], [-7.826, 0.0052, 1.9932], [-5.8728, -2.0807, 1.9969], [1.9527, -9.9887, 1.9905], [-5.8644, -0.0046, 3.9999], [-7.8189, -0.0094, 5.9943], [-5.8565, -2.0746, 5.9983], [1.963, -10.0032, 5.993], [-5.8173, -0.0895, 7.9827], [-7.819, -0.0096, 9.9712], [-5.8573, -2.0747, 9.9676], [-5.8645, -10.0032, -2.0015], [-3.9137, -6.0428, -7.9826], [-5.8752, -6.0259, -5.9826], [-3.9152, -8.1296, -5.9896], [-3.9088, -3.9549, -5.995], [-3.9133, -6.0446, -3.9914], [-5.8751, -6.0261, -2.0], [-3.9153, -8.1296, -1.993], [-3.9086, -3.9549, -1.9876], [-3.9136, -6.043, -0.0001], [-5.8685, -6.0444, 2.003], [-3.918, -8.1228, 2.0002], [-3.9179, -3.9548, 1.994], [-3.9104, -6.0343, 4.0027], [-5.8705, -6.0267, 5.9988], [-3.9038, -8.1081, 5.9926], [-3.9153, -3.9633, 5.9362], [-3.8878, -5.9707, 7.9832], [1.9571, -6.0269, -2.0075], [3.9237, -8.1079, -2.0013], [-11.7426, -3.9632, -1.9455], [-9.7833, 0.0032, 7.9829], [-3.9158, 0.0011, -1.9958], [-1.9589, -2.0815, -1.9891], [-1.9534, -9.984, 9.9776], [-1.956, 0.0048, -0.0008], [-3.9142, 0.0068, 1.9943], [-1.9525, -2.083, 1.9936], [-1.9522, -9.9904, -9.9805], [-9.7893, 0.0043, -7.9814], [-3.9201, -0.0378, 6.0056], [-9.7926, -2.0414, -6.044], [-1.9692, -10.0093, -5.9809], [-7.8269, -6.0412, 3.9995], [-1.9555, -6.0417, -5.9889], [-0.0063, -8.1243, -5.9839], [-7.8319, -3.945, 5.9872], [-0.0071, -6.0418, -3.9914], [-1.9554, -6.042, -1.9938], [-0.0062, -8.1245, -1.9989], [-0.0043, -3.9451, -1.9958], [0.0007, -6.0414, -0.0081], [-1.9584, -6.0467, 1.9933], [0.0053, -8.1244, 1.9908], [0.0064, -3.9554, 1.9913], [0.0, -6.0337, 3.99], [-1.9463, -5.9949, 5.996], [-0.0026, -8.1132, 5.9943], [-7.8314, -3.957, -6.0031], [-7.851, -5.9713, -3.991], [-9.7741, -5.9946, -2.0046], [-7.8301, -8.1132, -2.0029], [-7.8317, -3.9574, -1.9792], [-13.6921, -0.0046, -0.0084], [-7.8261, 0.0053, -9.9761], [-5.8729, -2.0807, -9.9796], [-5.8749, -9.9887, 2.001], [3.917, -6.0343, -0.0111], [1.959, -6.0445, 1.9885], [3.9095, -8.1227, 1.9913], [-11.7457, -3.9545, 1.9974], [-9.8878, -3.8215, -3.9927], [-1.9613, -7.9386, -3.9913], [-9.7829, -4.1441, 0.0384], [-1.958, -7.9306, 0.0054], [-9.784, -4.1504, 3.9803], [-1.9506, -7.9351, 3.9896], [-7.8161, -10.1901, -0.0096], [-7.8183, -1.9004, 0.0005], [-5.8559, -4.1492, -7.9991], [-5.8622, -7.9241, 4.0113], [-5.8395, -4.1405, -3.9912], [1.9529, -7.9307, -3.9915], [-5.8557, -4.1494, 0.0164], [1.9654, -7.9242, -0.0198], [-5.8819, -4.1376, 3.9942], [1.9476, -7.9228, 4.0009], [-5.8848, -4.1272, 7.9823], [-5.8685, -7.9383, -3.9913], [3.9083, -10.1717, 3.9815], [-11.7396, -1.8866, 3.9835], [-3.9177, -10.2089, -3.9912], [-3.9081, -1.8911, -3.9915], [-3.9191, -10.172, 0.01], [-3.9118, -1.8868, 0.0086], [-3.9133, -10.183, 3.9889], [-3.9107, -1.8951, 3.9776], [3.9193, -10.1758, -3.9913], [-1.9593, -4.1513, -3.9914], [-1.9553, -7.9059, 7.9826], [-1.9562, -4.1507, 0.0106], [-9.7778, -7.935, 0.0021], [-1.9553, -4.1441, 3.953], [-1.9579, -7.9305, -7.988], [-0.0069, -10.1898, -7.9668], [-7.8354, -1.8886, 3.982], [0.0001, -10.1888, -3.9913], [-7.8435, -1.8964, 7.9825], [-0.0067, -10.1898, -0.0158], [-0.0084, -1.8883, 0.0097], [0.0113, -10.1902, 4.001], [-7.8186, -1.9006, -7.9827], [0.0019, -10.183, 7.9826], [-7.8665, -1.9314, -3.991], [1.9456, -4.1379, -0.0032], [-5.88, -7.9228, -0.0094], [3.9141, -10.1831, 0.0024], [-11.7382, -1.8948, 0.0138]]}}}, {"form": 2, "energy, eV": {"r²SCAN": 0.01, "PBEsol": 0.02, "RPBE": 0.03}, "in r²SCAN": {"parts": ["Ti vacancy", "Al on Ti's site"], "the parts' distances from each other, from an antisite's lattice site": [5.5], "its vibrations' entropy over form 1's, with thermal expansion, in k": -0.4, "its share of these defects at 300 °C": 0.15}}, {"form": 3, "energy, eV": {"r²SCAN": 0.02, "PBEsol": 0.01, "RPBE": 0.02}, "in r²SCAN": {"parts": ["Ti vacancy", "Al on Ti's site"], "the parts' distances from each other, from an antisite's lattice site": [5.44], "its vibrations' entropy over form 1's, with thermal expansion, in k": -0.3, "its share of these defects at 300 °C": 0.16}}, {"form": 4, "energy, eV": {"r²SCAN": 0.02, "PBEsol": 0.04, "RPBE": 0.05}, "in r²SCAN": {"parts": ["Ti vacancy", "Al on Ti's site"], "the parts' distances from each other, from an antisite's lattice site": [3.91], "its vibrations' entropy over form 1's, with thermal expansion, in k": -0.6, "its share of these defects at 300 °C": 0.11}}, {"form": 5, "energy, eV": {"r²SCAN": 0.04, "PBEsol": 0.05, "RPBE": 0.06}, "in r²SCAN": {"parts": ["Ti vacancy", "Al on Ti's site"], "the parts' distances from each other, from an antisite's lattice site": [5.59], "its vibrations' entropy over form 1's, with thermal expansion, in k": -0.4, "its share of these defects at 300 °C": 0.17}}, {"form": 6, "energy, eV": {"r²SCAN": 0.09, "PBEsol": 0.1, "RPBE": 0.09}, "in r²SCAN": {"parts": ["Ti vacancy", "Al on Ti's site"], "the parts' distances from each other, from an antisite's lattice site": [4.99], "its vibrations' entropy over form 1's, with thermal expansion, in k": -0.2, "its share of these defects at 300 °C": 0.08}}, {"form": 7, "energy, eV": {"r²SCAN": 0.11, "PBEsol": 0.13, "RPBE": 0.13}, "in r²SCAN": {"parts": ["Ti vacancy", "Al on Ti's site"], "the parts' distances from each other, from an antisite's lattice site": [3.99]}}, {"form": 8, "energy, eV": {"r²SCAN": 0.14, "PBEsol": 0.16, "RPBE": 0.18}, "in r²SCAN": {"parts": ["Ti vacancy", "Al on Ti's site"], "the parts' distances from each other, from an antisite's lattice site": [3.78]}}, {"form": 9, "energy, eV": {"r²SCAN": 0.43, "PBEsol": 0.42, "RPBE": 0.44}, "in r²SCAN": {"parts": [{"part": "Al vacancy", "site's multiplicity and symmetry": "2, mmm"}, "Al on Ti's site", "Al on Ti's site"], "the parts' distances from each other, from an antisite's lattice site": [2.72, 2.72, 3.91]}}, {"form": 10, "energy, eV": {"r²SCAN": 0.56, "PBEsol": 0.56, "RPBE": 0.58}, "in r²SCAN": {"parts": [{"part": "Al vacancy", "site's multiplicity and symmetry": "2, mmm"}, "Al on Ti's site", "Al on Ti's site"], "the parts' distances from each other, from an antisite's lattice site": [2.72, 2.72, 3.78]}}, {"form": 11, "energy, eV": {"r²SCAN": 0.63, "PBEsol": 0.62, "RPBE": 0.63}, "in r²SCAN": {"parts": [{"part": "Al vacancy", "site's multiplicity and symmetry": "2, mmm"}, "Al on Ti's site", "Al on Ti's site"], "the parts' distances from each other, from an antisite's lattice site": [2.72, 2.72, 5.44]}}, {"form": 12, "energy, eV": {"r²SCAN": 0.95, "PBEsol": 0.91, "RPBE": 0.88}, "in r²SCAN": {"parts": ["Ti vacancy", "Al on Ti's site", "Al on Ti's site", {"part": "Ti on Al's site", "site's multiplicity and symmetry": "2, mmm"}], "the parts' distances from each other, from an antisite's lattice site": [3.91, 5.44, 2.72, 3.78, 2.72, 2.72]}}, {"form": 13, "energy, eV": {"r²SCAN": 0.98, "PBEsol": 0.93, "RPBE": 0.9}, "in r²SCAN": {"parts": ["Ti vacancy", "Al on Ti's site", "Al on Ti's site", {"part": "Ti on Al's site", "site's multiplicity and symmetry": "2, mmm"}], "the parts' distances from each other, from an antisite's lattice site": [3.78, 5.44, 2.72, 3.91, 2.72, 2.72]}}, {"form": 14, "energy, eV": {"r²SCAN": 0.99, "PBEsol": 0.96, "RPBE": 0.93}, "in r²SCAN": {"parts": [{"part": "Al vacancy", "site's multiplicity and symmetry": "2, mmm"}, "Al on Ti's site", "Al on Ti's site"], "the parts' distances from each other, from an antisite's lattice site": [2.72, 4.83, 5.5]}}, {"form": 15, "energy, eV": {"r²SCAN": 1.05, "PBEsol": 1.02, "RPBE": 1.0}, "in r²SCAN": {"parts": [{"part": "Al vacancy", "site's multiplicity and symmetry": "2, mmm"}, "Al on Ti's site", "Al on Ti's site"], "the parts' distances from each other, from an antisite's lattice site": [2.72, 4.83, 5.59]}}, {"form": 16, "energy, eV": {"r²SCAN": 1.05, "PBEsol": 1.03, "RPBE": 1.01}, "in r²SCAN": {"parts": [{"part": "Al vacancy", "site's multiplicity and symmetry": "2, mmm"}, "Al on Ti's site", "Al on Ti's site"], "the parts' distances from each other, from an antisite's lattice site": [2.72, 4.83, 3.99]}}, {"form": 17, "energy, eV": {"r²SCAN": 1.11, "PBEsol": 1.06, "RPBE": 1.03}, "in r²SCAN": {"parts": [{"part": "Al vacancy", "site's multiplicity and symmetry": "2, mmm"}, "Al on Ti's site", "Al on Ti's site", "Al on Ti's site", {"part": "Ti on Al's site", "site's multiplicity and symmetry": "2, mmm"}], "the parts' distances from each other, from an antisite's lattice site": [2.72, 2.72, 4.83, 3.91, 3.78, 5.5, 2.72, 3.99, 2.72, 4.83]}}, {"form": 18, "energy, eV": {"r²SCAN": 1.15, "PBEsol": 1.11, "RPBE": 1.07}, "in r²SCAN": {"parts": ["Ti vacancy", "Al on Ti's site", "Al on Ti's site", {"part": "Ti on Al's site", "site's multiplicity and symmetry": "2, mmm"}], "the parts' distances from each other, from an antisite's lattice site": [3.78, 3.91, 2.72, 5.44, 2.72, 2.72]}}, {"form": 19, "energy, eV": {"r²SCAN": 1.15, "PBEsol": 1.11, "RPBE": 1.11}, "in r²SCAN": {"parts": [{"part": "Al vacancy", "site's multiplicity and symmetry": "2, mmm"}, "Al on Ti's site", "Al on Ti's site"], "the parts' distances from each other, from an antisite's lattice site": [2.75, 2.75, 3.78]}}, {"form": 20, "energy, eV": {"r²SCAN": 1.22, "PBEsol": 1.17, "RPBE": 1.17}, "in r²SCAN": {"parts": [{"part": "Al vacancy", "site's multiplicity and symmetry": "2, mmm"}, "Al on Ti's site", "Al on Ti's site"], "the parts' distances from each other, from an antisite's lattice site": [2.75, 2.75, 5.5]}}, {"form": 21, "energy, eV": {"r²SCAN": 1.27, "PBEsol": 1.21, "RPBE": 1.2}, "in r²SCAN": {"parts": [{"part": "Al vacancy", "site's multiplicity and symmetry": "2, mmm"}, "Al on Ti's site", "Al on Ti's site"], "the parts' distances from each other, from an antisite's lattice site": [2.75, 4.78, 3.91]}}, {"form": 22, "energy, eV": {"r²SCAN": 1.36, "PBEsol": 1.31, "RPBE": 1.29}, "in r²SCAN": {"parts": [{"part": "Al vacancy", "site's multiplicity and symmetry": "2, mmm"}, "Al on Ti's site", "Al on Ti's site"], "the parts' distances from each other, from an antisite's lattice site": [2.75, 4.78, 5.59]}}, {"form": 23, "energy, eV": {"r²SCAN": 1.45, "PBEsol": 1.39, "RPBE": 1.33}, "in r²SCAN": {"parts": ["Ti vacancy", "Al on Ti's site", "Al on Ti's site", {"part": "Ti on Al's site", "site's multiplicity and symmetry": "2, mmm"}], "the parts' distances from each other, from an antisite's lattice site": [3.78, 3.99, 2.72, 5.5, 2.72, 4.83]}}, {"form": 24, "energy, eV": {"r²SCAN": 1.45, "PBEsol": 1.39, "RPBE": 1.33}, "in r²SCAN": {"parts": ["Ti vacancy", "Al on Ti's site", "Al on Ti's site", {"part": "Ti on Al's site", "site's multiplicity and symmetry": "2, mmm"}], "the parts' distances from each other, from an antisite's lattice site": [3.78, 5.5, 2.72, 3.99, 2.72, 4.83]}}, {"form": 25, "energy, eV": {"r²SCAN": 1.53, "PBEsol": 1.49, "RPBE": 1.46}, "in r²SCAN": {"parts": [{"part": "Al vacancy", "site's multiplicity and symmetry": "2, mmm"}, "Al on Ti's site", "Al on Ti's site", "Al on Ti's site", {"part": "Ti on Al's site", "site's multiplicity and symmetry": "2, mmm"}], "the parts' distances from each other, from an antisite's lattice site": [2.75, 2.75, 4.78, 2.8, 3.78, 5.44, 2.72, 3.91, 2.72, 2.72]}}, {"form": 26, "energy, eV": {"r²SCAN": 1.71, "PBEsol": 1.58, "RPBE": 1.54}, "in r²SCAN": {"parts": [{"part": "Al vacancy", "site's multiplicity and symmetry": "4, m2m"}, "Al on Ti's site", "Al on Ti's site"], "the parts' distances from each other, from an antisite's lattice site": [2.8, 2.87, 4.99]}}, {"form": 27, "energy, eV": {"r²SCAN": 1.73, "PBEsol": 1.66, "RPBE": 1.57}, "in r²SCAN": {"parts": ["Ti vacancy", "Al on Ti's site", "Al on Ti's site", {"part": "Ti on Al's site", "site's multiplicity and symmetry": "2, mmm", "moment": 0.27}], "the parts' distances from each other, from an antisite's lattice site": [3.99, 5.5, 2.75, 3.78, 2.75, 2.75]}}, {"form": 28, "energy, eV": {"r²SCAN": 1.76, "PBEsol": 1.68, "RPBE": 1.62}, "in r²SCAN": {"parts": [{"part": "Al vacancy", "site's multiplicity and symmetry": "4, m2m"}, "Al on Ti's site", "Al on Ti's site"], "the parts' distances from each other, from an antisite's lattice site": [2.8, 4.86, 3.78]}}, {"form": 29, "energy, eV": {"r²SCAN": 1.76, "PBEsol": 1.67, "RPBE": 1.61}, "in r²SCAN": {"parts": [{"part": "Al vacancy", "site's multiplicity and symmetry": "4, m2m"}, "Al on Ti's site", "Al on Ti's site"], "the parts' distances from each other, from an antisite's lattice site": [2.8, 4.86, 5.5]}}, {"form": 30, "energy, eV": {"r²SCAN": 1.77, "PBEsol": 1.68, "RPBE": 1.63}, "in r²SCAN": {"parts": [{"part": "Al vacancy", "site's multiplicity and symmetry": "2, mmm"}, "Al on Ti's site", "Al on Ti's site", "Al on Ti's site", {"part": "Ti on Al's site", "site's multiplicity and symmetry": "2, mmm"}], "the parts' distances from each other, from an antisite's lattice site": [4.83, 4.83, 4.83, 3.99, 3.78, 5.44, 2.72, 3.91, 2.72, 2.72]}}, {"form": 31, "energy, eV": {"r²SCAN": 1.96, "PBEsol": 1.89, "RPBE": 1.83}, "in r²SCAN": {"parts": [{"part": "Al vacancy", "site's multiplicity and symmetry": "2, mmm"}, "Al on Ti's site", "Al on Ti's site", "Al on Ti's site", {"part": "Ti on Al's site", "site's multiplicity and symmetry": "2, mmm"}], "the parts' distances from each other, from an antisite's lattice site": [2.75, 4.78, 4.78, 2.8, 3.91, 5.44, 2.72, 3.78, 2.72, 2.72]}}, {"form": 32, "energy, eV": {"r²SCAN": 2.03, "PBEsol": 1.93, "RPBE": 1.85}, "in r²SCAN": {"parts": ["Ti vacancy", "Al on Ti's site", "Al on Ti's site", {"part": "Ti on Al's site", "site's multiplicity and symmetry": "4, m2m"}], "the parts' distances from each other, from an antisite's lattice site": [3.99, 5.5, 2.8, 3.78, 2.8, 4.86]}}, {"form": 33, "energy, eV": {"r²SCAN": 2.07, "PBEsol": 1.99, "RPBE": 1.89}, "in r²SCAN": {"parts": ["Ti vacancy", "Al on Ti's site", "Al on Ti's site", {"part": "Ti on Al's site", "site's multiplicity and symmetry": "2, mmm"}], "the parts' distances from each other, from an antisite's lattice site": [3.99, 3.78, 2.75, 5.5, 2.75, 2.75]}}, {"form": 34, "energy, eV": {"r²SCAN": 2.08, "PBEsol": 1.99, "RPBE": 1.9}, "in r²SCAN": {"parts": ["Ti vacancy", "Al on Ti's site", "Al on Ti's site", {"part": "Ti on Al's site", "site's multiplicity and symmetry": "2, mmm", "moment": 0.7}], "the parts' distances from each other, from an antisite's lattice site": [3.99, 5.59, 2.75, 3.91, 2.75, 4.78]}}, {"form": 35, "energy, eV": {"r²SCAN": 2.11, "PBEsol": 2.01, "RPBE": 1.93}, "in r²SCAN": {"parts": ["Ti vacancy", "Al on Ti's site", "Al on Ti's site", {"part": "Ti on Al's site", "site's multiplicity and symmetry": "4, m2m"}], "the parts' distances from each other, from an antisite's lattice site": [3.99, 3.78, 2.8, 5.5, 2.8, 4.86]}}, {"form": 36, "energy, eV": {"r²SCAN": 2.13, "PBEsol": 2.06, "RPBE": 1.96}, "in r²SCAN": {"parts": ["Ti vacancy", "Al on Ti's site", "Al on Ti's site", {"part": "Ti on Al's site", "site's multiplicity and symmetry": "2, mmm", "moment": 0.6}], "the parts' distances from each other, from an antisite's lattice site": [3.99, 3.91, 2.75, 5.59, 2.75, 4.78]}}, {"form": 37, "energy, eV": {"r²SCAN": 2.75, "PBEsol": 2.64, "RPBE": 2.52}, "in r²SCAN": {"parts": [{"part": "Al vacancy", "site's multiplicity and symmetry": "4, m2m"}, "Al on Ti's site", "Al on Ti's site", "Al on Ti's site", {"part": "Ti on Al's site", "site's multiplicity and symmetry": "2, mmm"}], "the parts' distances from each other, from an antisite's lattice site": [2.8, 4.86, 2.8, 2.86, 3.78, 3.99, 2.75, 5.5, 2.75, 2.75]}}, {"form": 38, "energy, eV": {"r²SCAN": 2.88, "PBEsol": 2.66, "RPBE": 2.56}, "in r²SCAN": {"parts": [{"part": "Al vacancy", "site's multiplicity and symmetry": "4, m2m"}, "Al on Ti's site", "Al on Ti's site", "Al on Ti's site", {"part": "Ti on Al's site", "site's multiplicity and symmetry": "2, mmm"}], "the parts' distances from each other, from an antisite's lattice site": [2.87, 2.87, 4.85, 3.95, 3.99, 3.91, 2.75, 5.59, 2.75, 4.78]}}, {"form": 39, "energy, eV": {"r²SCAN": 2.93, "PBEsol": 2.75, "RPBE": 2.66}, "in r²SCAN": {"parts": [{"part": "Al vacancy", "site's multiplicity and symmetry": "4, m2m"}, "Al on Ti's site", "Al on Ti's site", "Al on Ti's site", {"part": "Ti on Al's site", "site's multiplicity and symmetry": "4, m2m"}], "the parts' distances from each other, from an antisite's lattice site": [2.8, 2.8, 4.86, 3.91, 3.99, 3.78, 2.8, 5.5, 2.8, 4.86]}}], "hops, with energies likewise": [{"hop": 1, "from form": 1, "to form": 1, "moves": ["Al goes 2.37 Å, from Ti's site to Ti's site"], "saddle, eV": {"r²SCAN": 0.23, "PBEsol": 0.16, "RPBE": 0.14}}, {"hop": 2, "from form": 4, "to form": 9, "moves": ["Al goes 2.62 Å, from Al's site to Ti's site"], "saddle, eV": {"r²SCAN": 0.96, "PBEsol": 0.85, "RPBE": 0.82}}, {"hop": 3, "from form": 7, "to form": 16, "moves": ["Al goes 2.57 Å, from Al's site to Ti's site"], "saddle, eV": {"r²SCAN": 1.42, "PBEsol": 1.31, "RPBE": 1.25}}, {"hop": 4, "from form": 6, "to form": 26, "moves": ["Al goes 2.52 Å, from Al's site to Ti's site"], "saddle, eV": {"r²SCAN": 1.77, "PBEsol": 1.59, "RPBE": 1.54}}, {"hop": 5, "from form": 21, "to form": 9, "moves": ["Al goes 2.7 Å along about ⟨10-1⟩, from Al's site to Al's site"], "saddle, eV": {"r²SCAN": 1.81, "PBEsol": 1.65, "RPBE": 1.62}}, {"hop": 6, "from form": 26, "to form": 6, "moves": ["Al goes 2.58 Å along about ⟨101⟩, from Ti's site to Al's site"], "saddle, eV": {"r²SCAN": 1.83, "PBEsol": 1.66, "RPBE": 1.6}}, {"hop": 7, "from form": 19, "to form": 8, "moves": ["Al goes 2.83 Å, from Ti's site to Al's site"], "saddle, eV": {"r²SCAN": 1.94, "PBEsol": 1.8, "RPBE": 1.74}}, {"hop": 8, "from form": 17, "to form": 23, "moves": ["Al goes 2.49 Å, from Ti's site to Al's site"], "saddle, eV": {"r²SCAN": 1.97, "PBEsol": 1.79, "RPBE": 1.71}}, {"hop": 9, "from form": 24, "to form": 17, "moves": ["Al goes 2.52 Å, from Al's site to Ti's site"], "saddle, eV": {"r²SCAN": 1.97, "PBEsol": 1.79, "RPBE": 1.71}}, {"hop": 10, "from form": 18, "to form": 11, "moves": ["Ti goes 2.66 Å, from Al's site to Ti's site"], "saddle, eV": {"r²SCAN": 2.06, "PBEsol": 1.94, "RPBE": 1.87}}, {"hop": 11, "from form": 14, "to form": 20, "moves": ["Al goes 2.71 Å along about ⟨101⟩, from Al's site to Al's site"], "saddle, eV": {"r²SCAN": 2.11, "PBEsol": 1.94, "RPBE": 1.89}}, {"hop": 12, "from form": 15, "to form": 22, "moves": ["Al goes 2.65 Å along about ⟨101⟩, from Al's site to Al's site"], "saddle, eV": {"r²SCAN": 2.14, "PBEsol": 2.0, "RPBE": 1.94}}, {"hop": 13, "from form": 12, "to form": 10, "moves": ["Ti goes 2.84 Å, from Al's site to Ti's site"], "saddle, eV": {"r²SCAN": 2.22, "PBEsol": 2.09, "RPBE": 2.01}}, {"hop": 14, "from form": 13, "to form": 9, "moves": ["Ti goes 2.77 Å, from Al's site to Ti's site"], "saddle, eV": {"r²SCAN": 2.21, "PBEsol": 2.09, "RPBE": 2.01}}, {"hop": 15, "from form": 22, "to form": 15, "moves": ["Al goes 2.71 Å along about ⟨10-1⟩, from Al's site to Al's site"], "saddle, eV": {"r²SCAN": 2.28, "PBEsol": 2.12, "RPBE": 2.05}}, {"hop": 16, "from form": 28, "to form": 10, "moves": ["Al goes 2.89 Å, from Al's site to Al's site"], "saddle, eV": {"r²SCAN": 2.41, "PBEsol": 2.23, "RPBE": 2.14}}, {"hop": 17, "from form": 4, "to form": 1, "moves": ["Ti goes 2.99 Å, from Ti's site to Ti's site"], "saddle, eV": {"r²SCAN": 2.29, "PBEsol": 2.3, "RPBE": 2.13}, "r²SCAN Vineyard prefactor from form 1, THz": 50.0}, {"hop": 18, "from form": 23, "to form": 14, "moves": ["Ti goes 2.62 Å, from Al's site to Ti's site"], "saddle, eV": {"r²SCAN": 2.41, "PBEsol": 2.27, "RPBE": 2.16}}, {"hop": 19, "from form": 31, "to form": 12, "moves": ["Al goes 2.72 Å, from Ti's site to Al's site"], "saddle, eV": {"r²SCAN": 2.48, "PBEsol": 2.33, "RPBE": 2.23}}, {"hop": 20, "from form": 16, "to form": 24, "moves": ["Ti goes 2.69 Å, from Ti's site to Al's site"], "saddle, eV": {"r²SCAN": 2.51, "PBEsol": 2.38, "RPBE": 2.27}, "r²SCAN Vineyard prefactor from form 1, THz": 37.0}, {"hop": 21, "from form": 29, "to form": 14, "moves": ["Al goes 2.78 Å, from Al's site to Al's site"], "saddle, eV": {"r²SCAN": 2.57, "PBEsol": 2.36, "RPBE": 2.28}}, {"hop": 22, "from form": 6, "to form": 7, "moves": ["Ti goes 3.01 Å, from Ti's site to Ti's site"], "saddle, eV": {"r²SCAN": 2.53, "PBEsol": 2.5, "RPBE": 2.33}, "r²SCAN Vineyard prefactor from form 1, THz": 58.0}, {"hop": 23, "from form": 30, "to form": 25, "moves": ["Al goes 2.62 Å along about ⟨101⟩, from Al's site to Al's site"], "saddle, eV": {"r²SCAN": 2.71, "PBEsol": 2.51, "RPBE": 2.43}}, {"hop": 24, "from form": 33, "to form": 20, "moves": ["Ti goes 2.72 Å, from Al's site to Ti's site"], "saddle, eV": {"r²SCAN": 2.67, "PBEsol": 2.56, "RPBE": 2.46}}, {"hop": 25, "from form": 25, "to form": 13, "moves": ["Al goes 2.88 Å, from Ti's site to Al's site"], "saddle, eV": {"r²SCAN": 2.7, "PBEsol": 2.51, "RPBE": 2.41}}, {"hop": 26, "from form": 14, "to form": 29, "moves": ["Al goes 2.88 Å, from Al's site to Al's site"], "saddle, eV": {"r²SCAN": 2.75, "PBEsol": 2.55, "RPBE": 2.44}}, {"hop": 27, "from form": 18, "to form": 25, "moves": ["Al goes 2.89 Å, from Al's site to Ti's site"], "saddle, eV": {"r²SCAN": 2.76, "PBEsol": 2.58, "RPBE": 2.48}, "r²SCAN Vineyard prefactor from form 1, THz": 33.0}, {"hop": 28, "from form": 30, "to form": 31, "moves": ["Al goes 2.66 Å along about ⟨10-1⟩, from Al's site to Al's site"], "saddle, eV": {"r²SCAN": 2.93, "PBEsol": 2.75, "RPBE": 2.65}}, {"hop": 29, "from form": 32, "to form": 28, "moves": ["Ti goes 2.81 Å along about ⟨10-1⟩, from Al's site to Ti's site"], "saddle, eV": {"r²SCAN": 2.98, "PBEsol": 2.81, "RPBE": 2.69}}, {"hop": 30, "from form": 27, "to form": 19, "moves": ["Ti goes 2.85 Å, from Al's site to Ti's site"], "saddle, eV": {"r²SCAN": 2.96, "PBEsol": 2.83, "RPBE": 2.72}, "r²SCAN Vineyard prefactor from form 1, THz": 69.0}, {"hop": 31, "from form": 35, "to form": 29, "moves": ["Ti goes 2.65 Å along about ⟨10-1⟩, from Al's site to Ti's site"], "saddle, eV": {"r²SCAN": 2.99, "PBEsol": 2.8, "RPBE": 2.69}}, {"hop": 32, "from form": 37, "to form": 27, "moves": ["Al goes 2.73 Å along about ⟨101⟩, from Ti's site to Al's site"], "saddle, eV": {"r²SCAN": 3.0, "PBEsol": 2.77, "RPBE": 2.65}, "r²SCAN Vineyard prefactor from form 1, THz": 93.0}, {"hop": 33, "from form": 36, "to form": 22, "moves": ["Ti goes 2.71 Å, from Al's site to Ti's site"], "saddle, eV": {"r²SCAN": 3.06, "PBEsol": 2.9, "RPBE": 2.77}}, {"hop": 34, "from form": 33, "to form": 37, "moves": ["Al goes 2.72 Å along about ⟨10-1⟩, from Al's site to Ti's site"], "saddle, eV": {"r²SCAN": 3.09, "PBEsol": 2.85, "RPBE": 2.72}, "r²SCAN Vineyard prefactor from form 1, THz": 120.0}, {"hop": 35, "from form": 39, "to form": 35, "moves": ["Al goes 2.46 Å along about ⟨10-1⟩, from Ti's site to Al's site"], "saddle, eV": {"r²SCAN": 3.14, "PBEsol": 2.89, "RPBE": 2.77}, "r²SCAN Vineyard prefactor from form 1, THz": 100.0}, {"hop": 36, "from form": 34, "to form": 21, "moves": ["Ti goes 2.81 Å, from Al's site to Ti's site"], "saddle, eV": {"r²SCAN": 3.12, "PBEsol": 2.97, "RPBE": 2.84}, "r²SCAN Vineyard prefactor from form 1, THz": 89.0}, {"hop": 37, "from form": 32, "to form": 39, "moves": ["Al goes 2.6 Å along about ⟨101⟩, from Al's site to Ti's site"], "saddle, eV": {"r²SCAN": 3.21, "PBEsol": 2.96, "RPBE": 2.83}, "r²SCAN Vineyard prefactor from form 1, THz": 120.0}, {"hop": 38, "from form": 38, "to form": 36, "moves": ["Al goes 2.46 Å, from Ti's site to Al's site"], "saddle, eV": {"r²SCAN": 3.17, "PBEsol": 2.91, "RPBE": 2.79}, "r²SCAN Vineyard prefactor from form 1, THz": 83.0}, {"hop": 39, "from form": 34, "to form": 38, "moves": ["Al goes 2.51 Å, from Al's site to Ti's site"], "saddle, eV": {"r²SCAN": 3.19, "PBEsol": 2.91, "RPBE": 2.79}, "r²SCAN Vineyard prefactor from form 1, THz": 71.0}], "directions": {"along a": {"the hops in one period of r²SCAN's route, each in some orientation and sense": [17, 1, 17, 2, 2, 17, 1, 17, 2, 2], "limiting hop": {"r²SCAN": 17, "PBEsol": 17, "RPBE": 17}, "migration barrier, eV": {"r²SCAN": 2.29, "PBEsol": 2.3, "RPBE": 2.13, "spread": "0.17 eV, or 7% of their mean size"}, "activation energy, with its formation, eV": {"r²SCAN": 4.74, "PBEsol": 4.7, "RPBE": 4.32, "spread": "0.42 eV, or 9% of their mean size"}, "r²SCAN migration volume": 4.2, "rates": {"r²SCAN unstable mode, i THz": 3.6, "r²SCAN Vineyard prefactor from form 1, in the fixed cell, THz": 50.0, "prefactor with thermal expansion, as used, THz": 160.0, "log10 of the passages over one such saddle each way, per second, over the number of defects in the lowest form": {"100 °C": {"r²SCAN": -16.7, "PBEsol": -16.9, "RPBE": -14.6, "spread": 2.3}, "300 °C": {"r²SCAN": -5.9, "PBEsol": -6.0, "RPBE": -4.5, "spread": 1.5}, "400 °C": {"r²SCAN": -2.9, "PBEsol": -3.0, "RPBE": -1.8, "spread": 1.2}}}, "log10 of the defect's own diffusion coefficient at 300 °C, in cm²/s": {"r²SCAN": -22.5, "PBEsol": -22.5, "RPBE": -21.0}, "limiting saddle, in r²SCAN": {"moving atoms": [{"element": "Ti", "off the straight line": 0.05, "neighbours": {"Al": "4 at 2.61, 1 at 2.88, 1 at 2.97, 1 at 3.06", "Ti": "1 at 3.20"}, "Bader charge": 0.7, "Bader volume": 15.4, "moment": 1.2}], "structure": {"elements, in order": "Al97Ti46", "positions": [[-9.7378, -0.0718, -3.9915], [-11.7362, -0.0117, -2.0111], [-9.7618, -2.0461, -1.9566], [-1.9509, -10.0038, -2.0052], [-9.7791, 0.0043, -0.0053], [-11.7361, 0.0096, 1.9882], [-9.7844, -2.0762, 1.9973], [-1.96, -9.9897, 1.9904], [-9.7781, 0.0119, 3.9911], [-3.9016, 0.0001, -5.9874], [-9.7828, -2.0946, 5.9878], [-1.9532, -9.9789, 5.9933], [-7.835, -6.056, 0.0174], [-9.79, -6.0636, 2.0127], [-7.8276, -8.1298, 2.0035], [-7.8254, -3.9558, 2.0056], [-5.8657, 0.0124, -7.992], [-7.8294, -0.0431, -5.9594], [-5.8021, -2.0218, -6.1358], [1.9517, -10.0187, -5.9803], [-5.9421, -0.1382, -3.9914], [-7.8294, -0.0432, -2.0235], [-5.8015, -2.0213, -1.8466], [1.9517, -10.0187, -2.0025], [-5.8656, 0.0125, 0.0093], [-7.8254, 0.0088, 1.9967], [-5.8665, -2.0827, 2.0013], [1.9616, -9.9873, 2.0016], [-5.8695, 0.0015, 3.9988], [-7.8253, 0.002, 5.9882], [-5.868, -2.096, 5.9886], [1.9517, -9.9846, 5.9911], [-5.87, -0.0022, 7.9828], [-7.8253, 0.002, 9.9773], [-5.868, -2.0961, 9.9769], [-5.8757, -9.9846, -1.9998], [-3.9222, -6.0394, -7.9615], [-5.8758, -5.9645, -5.9403], [-3.9198, -8.1139, -5.9759], [-3.9443, -3.9549, -5.9585], [-3.9565, -5.9613, -3.9915], [-5.8759, -5.9645, -2.0426], [-3.9198, -8.1139, -2.007], [-3.9444, -3.9549, -2.0244], [-3.9222, -6.0394, -0.0214], [-5.8725, -6.0592, 1.9949], [-3.9176, -8.128, 1.9848], [-3.918, -3.9661, 1.9867], [-3.9179, -6.0536, 3.9885], [-5.8621, -6.0337, 5.9932], [-3.9122, -8.1202, 5.9975], [-3.8953, -3.9592, 5.9811], [-3.8912, -5.9769, 7.9828], [1.9654, -6.0337, -2.0019], [3.9152, -8.1203, -2.0062], [-11.7228, -3.9592, -1.9898], [-9.7774, -0.0013, 7.9828], [-3.9014, 0.0002, -1.9954], [-1.9553, -2.0946, -1.9964], [-1.9532, -9.9788, 9.9722], [-1.9506, 0.012, 0.0003], [-3.9087, 0.0097, 2.0032], [-1.9569, -2.0762, 1.994], [-1.96, -9.9897, -9.9731], [-9.7791, 0.0043, -7.9776], [-3.9088, -0.0117, 6.0024], [-9.7618, -2.046, -6.0263], [-1.9509, -10.0038, -5.9776], [-7.8269, -6.0493, 3.9984], [-1.9671, -6.029, -5.9769], [0.0, -8.1331, -5.9857], [-7.8265, -3.9596, 5.9739], [-0.0004, -6.0505, -3.9914], [-1.9672, -6.029, -2.006], [0.0, -8.1331, -1.9972], [0.0009, -3.9596, -1.9826], [0.0005, -6.0494, -0.0071], [-1.9625, -6.0636, 1.9787], [-0.0001, -8.1298, 1.9879], [0.002, -3.9559, 1.9857], [-0.0074, -6.0559, 3.9741], [-1.9742, -6.0088, 5.9822], [-0.0017, -8.0819, 6.0014], [-7.9025, -4.0225, -6.1881], [-7.8008, -5.8779, -3.9914], [-9.8018, -6.0089, -1.9907], [-7.8291, -8.0819, -2.01], [-7.9031, -4.0229, -1.7942], [-13.6969, 0.0015, -0.0075], [-7.8254, 0.0088, -9.9795], [-5.8665, -2.0827, -9.9842], [-5.8657, -9.9872, 1.9898], [3.9095, -6.0537, 0.0028], [1.9549, -6.0593, 1.9964], [3.9097, -8.128, 2.0066], [-11.7455, -3.9661, 2.0046], [-9.6663, -3.8264, -3.9915], [-1.9538, -7.9375, -3.9914], [-9.816, -4.1625, 0.0766], [-1.9692, -7.9279, -0.0163], [-9.7758, -4.1516, 3.976], [-1.9559, -7.9418, 3.992], [-7.8249, -10.1811, 0.0053], [-7.8327, -1.8904, 0.0221], [-5.8561, -4.1532, -8.0244], [-5.8621, -7.9321, 4.0019], [1.9521, -7.9502, -3.9914], [-5.8561, -4.1532, 0.0413], [1.9653, -7.9321, -0.0106], [-5.8762, -4.1556, 3.9724], [1.9473, -7.9332, 4.0096], [-5.9067, -4.1488, 7.9827], [-5.8665, -7.913, -3.9914], [3.9184, -10.1896, 4.0099], [-11.7109, -1.8894, 3.9709], [-3.9189, -10.1785, -3.9914], [-3.9164, -1.8962, -3.9914], [-3.909, -10.1896, -0.0186], [-3.8832, -1.8893, 0.0207], [-3.9171, -10.1825, 3.9978], [-3.9176, -1.9002, 3.9893], [3.9038, -10.2027, -3.9914], [-11.7148, -1.9332, -3.9914], [-1.93, -4.1435, -3.9914], [-1.9504, -7.893, 7.9827], [-1.9484, -4.1517, 0.0153], [-9.7834, -7.9419, -0.0005], [-1.9884, -4.1624, 3.9149], [-1.9692, -7.9279, -7.9666], [0.0019, -10.1733, -7.9872], [-7.828, -1.8849, 3.9853], [0.0048, -10.2097, -3.9914], [-7.8261, -1.891, 7.9828], [0.0019, -10.1734, 0.0043], [-0.0006, -1.8848, 0.0061], [0.0026, -10.1811, 3.9861], [-7.8327, -1.8904, -8.0051], [-0.004, -10.1661, 7.9828], [-6.8987, -3.0465, -3.9906], [1.9513, -4.1556, 0.019], [-5.8801, -7.9332, -0.0182], [3.9103, -10.1824, -0.0064], [-11.7451, -1.9002, 0.002]]}}}, "along b": {"the hops in one period of r²SCAN's route, each in some orientation and sense": [22, 3, 20, 9, 8, 18, 11, 11, 18, 8, 9, 20, 3, 22, 4, 6], "limiting hop": {"r²SCAN": 22, "PBEsol": 22, "RPBE": 22}, "migration barrier, eV": {"r²SCAN": 2.53, "PBEsol": 2.5, "RPBE": 2.33, "spread": "0.20 eV, or 8% of their mean size"}, "form 1 isn't on this route, whose barrier from its own lowest form is, in eV": {"r²SCAN": 2.44, "PBEsol": 2.4, "RPBE": 2.24}, "activation energy, with its formation, eV": {"r²SCAN": 4.97, "PBEsol": 4.9, "RPBE": 4.51, "spread": "0.46 eV, or 10% of their mean size"}, "r²SCAN migration volume": 3.9, "rates": {"r²SCAN unstable mode, i THz": 4.0, "r²SCAN Vineyard prefactor from form 1, in the fixed cell, THz": 58.0, "prefactor with thermal expansion, as used, THz": 170.0, "log10 of the passages over one such saddle each way, per second, over the number of defects in the lowest form": {"100 °C": {"r²SCAN": -19.9, "PBEsol": -19.5, "RPBE": -17.2, "spread": 2.7}, "300 °C": {"r²SCAN": -8.0, "PBEsol": -7.7, "RPBE": -6.2, "spread": 1.8}, "400 °C": {"r²SCAN": -4.7, "PBEsol": -4.5, "RPBE": -3.2, "spread": 1.5}}}, "log10 of the defect's own diffusion coefficient at 300 °C, in cm²/s": {"r²SCAN": -23.8, "PBEsol": -23.0, "RPBE": -21.7}, "limiting saddle, in r²SCAN": {"moving atoms": [{"element": "Ti", "off the straight line": 0.03, "neighbours": {"Al": "1 at 2.58, 3 at 2.60, 1 at 3.00, 1 at 3.06", "Ti": "2 at 3.14"}, "Bader charge": 0.72, "Bader volume": 15.4, "moment": 1.1}], "structure": {"elements, in order": "Al97Ti46", "positions": [[-9.7876, 0.0061, -3.9999], [-11.7567, 0.0042, -1.9983], [-9.8374, -1.998, -2.0958], [-1.9471, -10.0218, -1.9835], [-9.7143, -0.1213, 0.0043], [-11.7597, 0.0019, 1.9976], [-9.8656, -1.9971, 2.1662], [-1.9467, -10.0195, 1.989], [-9.7904, 0.0167, 4.0047], [-3.9227, 0.0121, -5.9793], [-9.7888, -2.0826, 5.9891], [-1.9609, -9.9835, 5.9882], [-7.896, -5.9056, -0.0168], [-9.7893, -5.9795, 1.9523], [-7.8335, -8.0914, 1.9864], [-7.7374, -4.0456, 2.1698], [-5.8788, 0.0117, -7.9791], [-7.8253, 0.0114, -5.9841], [-5.8709, -2.0851, -5.9752], [1.9607, -9.9923, -5.9819], [-5.8772, -0.0113, -3.9736], [-7.8118, -0.0463, -1.969], [-5.9072, -2.0927, -1.9623], [1.9539, -10.0037, -1.9856], [-5.9088, -0.0714, -0.0014], [-7.8179, -0.0545, 1.9632], [-5.9087, -2.0878, 1.9642], [1.954, -9.9974, 1.9864], [-5.8774, -0.0084, 3.9795], [-7.828, 0.0084, 5.9851], [-5.8747, -2.0812, 5.9881], [1.9587, -9.991, 5.9807], [-5.879, 0.0095, 7.9833], [-7.8267, 0.0042, 9.98], [-5.8777, -2.0974, 9.9739], [-5.878, -9.9865, -1.9877], [-3.9034, -6.0339, -8.0026], [-5.8651, -6.0407, -5.9868], [-3.9129, -8.1253, -5.9957], [-3.9091, -3.9633, -5.996], [-3.9032, -6.0562, -3.9908], [-5.8607, -6.0326, -2.0052], [-3.9072, -8.131, -1.9855], [-3.9099, -3.9441, -1.9864], [-3.9082, -6.0416, 0.0004], [-5.8519, -6.0527, 2.002], [-3.9105, -8.1318, 1.9891], [-3.9182, -3.9468, 1.9969], [-3.9029, -6.0533, 3.999], [-5.8638, -6.0481, 6.0008], [-3.9136, -8.1203, 5.9987], [-3.9147, -3.9674, 5.9782], [-3.9074, -6.0173, 7.9977], [1.9658, -6.0168, -1.9935], [3.9248, -8.1078, -1.9977], [-11.7251, -3.9552, -1.964], [-9.7865, 0.0054, 7.986], [-3.9264, -0.013, -1.9816], [-1.955, -2.0807, -1.9977], [-1.9574, -9.9788, 9.9807], [-1.9569, 0.0067, 0.0041], [-3.923, -0.0133, 1.9882], [-1.9532, -2.0826, 2.0031], [-1.9567, -9.9786, -9.9795], [-9.7854, 0.0092, -7.9848], [-3.9227, 0.0139, 5.983], [-9.7896, -2.0583, -6.033], [-1.9617, -9.9906, -5.9951], [-7.8215, -6.0602, 4.0063], [-1.9559, -6.0506, -5.9913], [0.0012, -8.1292, -5.9856], [-7.8313, -3.9554, 5.9861], [-0.0049, -6.0476, -3.9884], [-1.958, -6.0453, -1.9919], [-0.0009, -8.1322, -1.9917], [-0.0096, -3.9576, -1.9964], [0.001, -6.0499, -0.002], [-1.9563, -6.0549, 1.9934], [0.0062, -8.1323, 1.9945], [0.0044, -3.9582, 2.0], [0.0036, -6.0397, 3.9922], [-1.9508, -6.0012, 6.0132], [0.0051, -8.1195, 5.9876], [-7.8255, -3.9661, -5.9958], [-7.8231, -6.0295, -3.999], [-9.792, -5.9544, -2.0016], [-7.8391, -8.0887, -1.9985], [-7.777, -4.0172, -2.144], [-13.704, -0.0043, -0.0038], [-7.826, 0.0019, -9.9757], [-5.8681, -2.0943, -9.9801], [-5.8773, -9.9808, 1.9881], [3.9636, -5.9561, -0.0192], [1.9721, -6.0328, 1.9802], [3.9173, -8.111, 1.9838], [-11.6973, -3.9469, 1.9504], [-9.827, -3.932, -4.0069], [-1.9548, -7.9382, -3.9944], [-8.8031, -3.0422, 0.0479], [-1.9536, -7.9469, 0.0043], [-9.7863, -4.1499, 4.0074], [-1.9515, -7.936, 4.0008], [-7.8295, -10.1705, 0.0025], [-5.8627, -4.1479, -7.9874], [-5.864, -7.9314, 3.9973], [-5.8105, -4.1457, -4.008], [1.9518, -7.9369, -3.9767], [-5.8692, -4.15, 0.0131], [1.9687, -7.9305, -0.0177], [-5.8424, -4.1567, 4.0176], [1.9616, -7.9146, 3.987], [-5.9109, -4.1424, 7.9684], [-5.858, -7.9462, -3.9823], [3.9001, -10.1885, 3.973], [-11.7765, -1.8838, 4.0204], [-3.9093, -10.1829, -3.9823], [-3.903, -1.8921, -3.9988], [-3.9055, -10.204, 0.003], [-3.8919, -1.8968, 0.0049], [-3.913, -10.1809, 3.9797], [-3.9054, -1.9002, 4.0137], [3.9029, -10.191, -3.975], [-11.7516, -1.903, -4.0119], [-1.9602, -4.1552, -3.9985], [-1.9561, -7.9476, 7.9732], [-1.9532, -4.1527, 0.0126], [-9.7816, -7.9054, -0.0027], [-1.9553, -4.161, 3.9515], [-1.9596, -7.9376, -7.9901], [0.0011, -10.1774, -7.9801], [-7.8256, -1.8892, 4.0132], [0.0032, -10.175, -3.9932], [-7.834, -1.8854, 7.9752], [0.0028, -10.2071, 0.0032], [-0.0056, -1.8864, 0.0022], [0.004, -10.1771, 3.9887], [-7.8281, -1.8969, -7.9598], [-0.0027, -10.1773, 7.9773], [-7.8489, -1.9055, -4.0218], [1.925, -4.1391, 0.0093], [-5.8967, -7.8993, -0.0156], [3.9182, -10.1756, 0.0033], [-11.7266, -1.8977, -0.0209]]}}}, "along c": {"the hops in one period of r²SCAN's route, each in some orientation and sense": [34, 32, 30, 7, 7, 30, 32, 34, 24, 24], "limiting hop": {"r²SCAN": 34, "PBEsol": 34, "RPBE": 34}, "migration barrier, eV": {"r²SCAN": 3.09, "PBEsol": 2.85, "RPBE": 2.72, "spread": "0.37 eV, or 13% of their mean size"}, "form 1 isn't on this route, whose barrier from its own lowest form is, in eV": {"r²SCAN": 2.95, "PBEsol": 2.69, "RPBE": 2.54}, "activation energy, with its formation, eV": {"r²SCAN": 5.54, "PBEsol": 5.25, "RPBE": 4.91, "spread": "0.63 eV, or 12% of their mean size"}, "r²SCAN migration volume": 4.4, "rates": {"r²SCAN unstable mode, i THz": 3.1, "r²SCAN Vineyard prefactor from form 1, in the fixed cell, THz": 120.0, "prefactor with thermal expansion, as used, THz": 410.0, "log10 of the passages over one such saddle each way, per second, over the number of defects in the lowest form": {"100 °C": {"r²SCAN": -27.1, "PBEsol": -23.9, "RPBE": -22.2, "spread": 4.9}, "300 °C": {"r²SCAN": -12.6, "PBEsol": -10.4, "RPBE": -9.3, "spread": 3.3}, "400 °C": {"r²SCAN": -8.5, "PBEsol": -6.7, "RPBE": -5.8, "spread": 2.7}}}, "log10 of the defect's own diffusion coefficient at 300 °C, in cm²/s": {"r²SCAN": -28.4, "PBEsol": -26.6, "RPBE": -25.5}, "limiting saddle, in r²SCAN": {"moving atoms": [{"element": "Al", "off the straight line": 0.09, "neighbours": {"Ti": "1 at 2.58, 1 at 2.61, 1 at 3.09", "Al": "2 at 2.60, 1 at 2.87, 1 at 2.99, 1 at 3.06"}, "Bader charge": -0.37, "Bader volume": 20.1}], "structure": {"elements, in order": "Al97Ti46", "positions": [[-9.7785, 0.0089, -3.9907], [-11.7493, 0.022, -1.995], [-9.78, -2.0456, -1.9567], [-1.9388, -9.982, -1.9953], [-9.7773, 0.0271, 0.0036], [-11.7421, 0.0201, 2.0047], [-9.7833, -2.0695, 2.0069], [-1.9497, -9.9815, 2.0069], [-9.7822, 0.0088, 4.0023], [-3.9261, -0.0402, -6.0022], [-9.7848, -2.0992, 5.9714], [-1.9594, -9.9881, 6.0159], [-7.8783, -6.0989, -0.0747], [-9.7809, -6.0808, 1.9615], [-7.8434, -8.1054, 1.9574], [-7.8171, -3.9706, 1.9859], [-5.8734, 0.0081, -7.9861], [-7.8222, 0.0095, -5.9913], [-5.8728, -2.1017, -5.9954], [1.9521, -9.9937, -5.9927], [-5.892, -0.043, -3.9942], [-7.8051, 0.0123, -1.9947], [-5.8862, -2.1152, -1.9953], [2.026, -9.961, -2.0047], [-5.8802, -0.0167, 0.002], [-7.8246, 0.0136, 2.004], [-5.8706, -2.089, 2.0094], [1.9563, -9.9819, 2.004], [-5.8723, 0.0108, 3.9988], [-7.8203, 0.0006, 5.9935], [-5.8786, -2.073, 5.973], [1.9584, -9.9856, 5.9928], [-5.8679, 0.007, 7.9853], [-7.8122, -0.0236, 9.9806], [-5.8677, -2.0718, 9.9817], [-5.8884, -9.9607, -1.9953], [-3.9099, -6.0439, -7.9826], [-5.8863, -6.0379, -5.9557], [-3.9042, -8.1172, -5.9921], [-3.9083, -3.9696, -5.9993], [-3.8953, -6.0408, -3.9857], [-5.8772, -6.0524, -2.0019], [-3.8902, -8.1135, -1.9934], [-3.8967, -3.9758, -1.985], [-3.901, -6.0446, 0.0007], [-5.8805, -6.0566, 1.9804], [-3.9087, -8.1172, 2.0105], [-3.9163, -3.9684, 2.0083], [-3.9058, -6.036, 4.0127], [-5.8571, -6.0271, 6.0057], [-3.8865, -8.1051, 6.0385], [-3.923, -3.9451, 5.9853], [-3.9307, -5.848, 7.9795], [2.014, -6.0188, -1.9982], [4.9776, -8.0988, -3.2588], [-11.7386, -3.9161, -1.9809], [-9.7828, -0.0466, 7.9676], [-3.9535, -0.0559, -1.9913], [-1.9579, -2.0999, -1.9867], [-1.9909, -10.2076, 9.966], [-1.9625, -0.0371, 0.0135], [-3.921, -0.0192, 2.0035], [-1.9575, -2.0936, 2.0088], [-1.9608, -9.9893, -9.9773], [-9.7819, 0.0083, -7.9868], [-3.9169, 0.0182, 5.9835], [-9.7841, -2.0658, -6.0097], [-1.9471, -9.9855, -5.9919], [-7.8275, -6.0481, 3.9799], [-1.9486, -6.0356, -5.9887], [0.0154, -8.1157, -5.9859], [-7.8342, -3.959, 5.9634], [0.0108, -6.0401, -3.9872], [-1.9423, -6.0397, -1.9897], [0.036, -8.1072, -1.9985], [-0.0109, -3.9662, -1.9802], [0.0161, -6.0454, 0.0031], [-1.9485, -6.0455, 2.0067], [0.0144, -8.1169, 2.0102], [0.0035, -3.9616, 2.0151], [-0.0047, -6.0422, 4.0233], [-1.9526, -6.0324, 6.0852], [-0.018, -8.0983, 6.0581], [-7.8263, -3.9741, -5.9683], [-7.873, -6.0869, -3.928], [-9.9904, -8.1204, -0.2722], [-7.932, -8.0751, -2.0674], [-7.8552, -3.9912, -1.9841], [-13.7005, 0.0189, -0.0005], [-7.8255, 0.0041, -9.9833], [-5.8771, -2.0719, -9.9606], [-5.8716, -9.974, 1.9933], [3.9174, -5.9966, 0.0068], [1.9639, -6.051, 1.9935], [3.9189, -8.1109, 1.9845], [-11.7524, -3.9593, 1.9949], [-9.766, -3.9429, -3.9251], [-1.937, -7.9267, -3.9945], [-1.9375, -7.9289, 0.0094], [-9.7815, -4.1518, 3.9771], [-1.9568, -7.9209, 4.0059], [-7.8742, -10.1647, -0.0314], [-7.8299, -1.8887, -0.0015], [-5.8619, -4.1704, -7.9882], [-5.8535, -7.9185, 4.0083], [-5.8217, -4.1349, -3.9796], [1.9775, -7.9483, -3.9879], [-5.8449, -4.1469, 0.0036], [1.9787, -7.9413, -0.0172], [-5.8828, -4.1696, 3.9794], [1.9475, -7.9208, 4.0177], [-5.9561, -4.0788, 7.9745], [-5.8096, -7.9552, -3.9948], [3.9252, -10.1676, 3.9602], [-11.7405, -1.8897, 3.984], [-3.9092, -10.177, -3.9874], [-3.9193, -1.9237, -3.997], [-3.9116, -10.1679, -0.0002], [-3.9243, -1.9168, 0.0132], [-3.8991, -10.1689, 4.0331], [-3.9057, -1.8968, 4.0098], [3.8889, -10.3066, -4.024], [-11.7363, -1.8696, -4.0014], [-1.9487, -4.1537, -3.9967], [-2.0437, -5.9565, 9.9665], [-1.9508, -4.1559, 0.0225], [-9.7806, -4.0887, 0.0322], [-1.9524, -4.1541, 3.9737], [-1.9537, -7.9174, -7.9654], [-0.005, -10.1614, -8.0146], [-7.8301, -1.8858, 3.9846], [0.0258, -10.1792, -3.9885], [-7.822, -1.9047, 7.9791], [0.0256, -10.1659, -0.0002], [0.0095, -1.9018, 0.0127], [-0.0101, -10.1626, 4.0266], [-7.8372, -1.8989, -7.9624], [-0.0185, -10.1943, 8.0043], [-7.8458, -1.8973, -3.9962], [1.9142, -4.1073, 0.0256], [-5.8296, -7.9415, -0.0094], [3.9125, -10.2376, 0.0119], [-11.7463, -1.866, 0.0037]]}}}}, "in a cell of 96 sites, which isn't used": {"effective formation energy, eV": {"r²SCAN": 2.44, "PBEsol": 2.4, "RPBE": 2.2}, "migration barrier, eV": {"along a": {"r²SCAN": 2.32, "PBEsol": 2.32, "RPBE": 2.14}, "along b": {"r²SCAN": 2.74, "PBEsol": 2.55, "RPBE": 2.44}, "along c": {"r²SCAN": 3.07, "PBEsol": 2.83, "RPBE": 2.71}}}, "for reference, copper's vacancy, calculated alike": {"migration barrier, eV": {"r²SCAN": 0.81, "PBEsol": 0.82, "RPBE": 0.69}, "activation energy, with its formation, eV": {"r²SCAN": 1.96, "PBEsol": 2.07, "RPBE": 1.68}}, "doubts": ["Some of these results are doubtful; see the notes after them."], "notes_on_the_results": {"doubts": ["From r²SCAN with 96 sites to r²SCAN with the 144 that are used, its barrier along b goes from 2.74 to 2.53 eV. That may come from the cell, or from a form or route that one search missed.", "The search found other magnetic states, lower by up to 0.16 eV in r²SCAN and 0.04 eV in RPBE. Their energies are used, but their structures weren't relaxed again. r²SCAN tends to overstate metals' magnetism."]}, "run_times": ["r²SCAN relaxation of the crystal, and its stresses in each functional, in our DFT code (6 atoms): 134 s on 16 vCPUs (AMD EPYC).", "r²SCAN relaxation in our DFT code (96 atoms): 17 s on 16 vCPUs (AMD EPYC).", "r²SCAN single point, with a search for lower electronic states, in our DFT code (96 atoms): 395 s on 16 vCPUs (Intel Xeon).", "PBEsol single point, with a search for lower electronic states, in our DFT code (96 atoms): 144 s on 16 vCPUs (AMD EPYC).", "RPBE single point, with a search for lower electronic states, in our DFT code (96 atoms): 124 s on 16 vCPUs (AMD EPYC).", "r²SCAN vibrations in our DFT code, 12 runs (95 to 144 atoms): 11 to 863 s each on one H200.", "search for forms and paths on a learned potential, 2 runs (95 to 143 atoms): 3,243 to 6,019 s each on 16 vCPUs (Intel Xeon).", "r²SCAN single points on proposed structures in our DFT code, 11 runs (95 atoms): 51 to 160 s each on 16 vCPUs (AMD EPYC).", "r²SCAN relaxation in our DFT code, 55 runs (95 to 144 atoms): 7 to 14 s each on one H200.", "r²SCAN climbing-image elastic band in our DFT code, 42 runs (95 to 143 atoms): 14 to 28 s each on one H200.", "r²SCAN single point, with a search for lower electronic states, in our DFT code, 92 runs (95 to 144 atoms): 15 to 35 s each on one H200.", "PBEsol single point, with a search for lower electronic states, in our DFT code, 92 runs (95 to 144 atoms): 11 to 21 s each on one H200.", "RPBE single point, with a search for lower electronic states, in our DFT code, 92 runs (95 to 144 atoms): 11 to 22 s each on one H200.", "r²SCAN single points on proposed structures in our DFT code, 11 runs (143 atoms): 10 to 25 s each on one H200.", "search for forms and paths on a learned potential (143 atoms): 5,083 s on 32 vCPUs (AMD EPYC).", "r²SCAN single points on proposed structures in our DFT code, 4 runs (143 atoms): 15 to 28 s each on one H100.", "r²SCAN relaxation in our DFT code, 13 runs (143 atoms): 9 to 14 s each on one H100.", "r²SCAN climbing-image elastic band in our DFT code, 16 runs (143 atoms): 21 to 36 s each on one H100.", "r²SCAN single point, with a search for lower electronic states, in our DFT code, 29 runs (143 atoms): 19 to 47 s each on one H100.", "PBEsol single point, with a search for lower electronic states, in our DFT code, 29 runs (143 atoms): 14 to 27 s each on one H100.", "RPBE single point, with a search for lower electronic states, in our DFT code, 29 runs (143 atoms): 15 to 30 s each on one H100.", "r²SCAN vibrations, for some of the atoms, in our DFT code, 18 runs (143 atoms): 105 to 131 s each on one H100."]}